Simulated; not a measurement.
{"series": "Local modes of Be on a site of In paired with another defect, in zinc-blende InP", "what_changes": "the partner, with the pair's charge", "about": "These values are gathered from the members' own records, and the series may have further members that aren't given here. A pair of members is compared in the methods that have both. The methods disagree on it if two put it in opposite orders, each by more than any stated margin, and it's otherwise too close to tell if one is within that margin. Signs are counted likewise. A percentage is null where the mean size is within the margin. Agreement between methods doesn't show that they're right.", "quantities": [{"quantity": "the harmonic wavenumber of the highest local vibrational mode of the defect's light atoms and their neighbours, in cm⁻¹", "methods_and_checks": ["Plane-wave PAW DFT in VASP, by finite displacements, in cells of 64 to 224 sites. Each method relaxes the defect itself, on one fixed lattice. A mode counts as local only outside the host's phonon bands, so a defect with none may still vibrate faster than one whose mode lies in a gap between them. Another method's value is for the mode that is highest in r²SCAN, though it may not be that method's own highest. It's r²SCAN's value times their ratio, which may be from a smaller cell or fewer k-points. A small v is a vacancy. For modes of heavier atoms, r²SCAN passed a check against 45 measured lines in semiconductors, with none in an oxide. It found no mode for one. Its harmonic values of the rest were 2.0% off on average and 9% at worst, and its changes between defects in one host were 8% off, with the right sign in 269 of the 270 that were over 3%. HSE06 was about 2% off, and PBEsol and RPBE 3 to 4% too low."], "members": [{"member": "Be_In–v_P(+2)", "note": "In r²SCAN it lies 65% above the host's phonon bands. The light atom with the largest share is Be (82%), which is nearest to P at 2.16 Å and P at 2.16 Å.", "r²SCAN": 562.0, "HSE06": 569.0, "PBEsol": 567.0, "RPBE": 590.0}, {"member": "Be_In–v_P(0)", "note": "In r²SCAN it lies 64% above the host's phonon bands. The light atom with the largest share is Be (83%), which is nearest to P at 2.17 Å and P at 2.17 Å.", "r²SCAN": 558.0, "HSE06": 557.0, "PBEsol": 552.0, "RPBE": 574.0}, {"member": "Be_In–O_P(0)", "note": "In r²SCAN it lies 63% above the host's phonon bands. The light atom with the largest share is Be (83%), which is nearest to P at 2.17 Å and P at 2.17 Å.", "r²SCAN": 557.0, "HSE06": 563.0, "PBEsol": 550.0, "RPBE": 584.0}, {"member": "Be_In–Mg_In(0)", "note": "In r²SCAN it lies 63% above the host's phonon bands. The light atom with the largest share is Be (85%), which is nearest to P at 2.19 Å and P at 2.19 Å.", "r²SCAN": 557.0, "HSE06": 556.0, "PBEsol": 558.0}, {"member": "Be_In–Si_In(0)", "note": "In r²SCAN it lies 40% above the host's phonon bands. The light atom with the largest share is Be (83%), which is nearest to P at 2.24 Å and P at 2.24 Å.", "r²SCAN": 476.0, "HSE06": 477.0, "PBEsol": 480.0, "RPBE": 484.0}, {"member": "Be_In–P_In(+1)", "note": "In r²SCAN it lies 49% above the host's phonon bands. The light atom with the largest share is Be (83%), which is nearest to P at 2.22 Å and P at 2.22 Å.", "r²SCAN": 509.0, "HSE06": 519.0, "PBEsol": 504.0, "RPBE": 521.0}, {"member": "Be_In–P_In(-1)", "note": "In r²SCAN it lies 37% above the host's phonon bands. The light atom with the largest share is Be (82%), which is nearest to P at 2.24 Å and P at 2.24 Å.", "r²SCAN": 469.0, "HSE06": 479.0, "PBEsol": 470.0, "RPBE": 491.0}, {"member": "Be_In–P_In(0)", "note": "In r²SCAN it lies 40% above the host's phonon bands. The light atom with the largest share is Be (82%), which is nearest to P at 2.24 Å and P at 2.24 Å.", "r²SCAN": 476.0, "HSE06": 491.0}, {"member": "Be_In–S_P(0)", "note": "In r²SCAN it lies 38% above the host's phonon bands. The light atom with the largest share is Be (83%), which is nearest to P at 2.25 Å and P at 2.25 Å.", "r²SCAN": 472.0, "HSE06": 477.0, "PBEsol": 462.0, "RPBE": 475.0}, {"member": "Be_In–Se_P(0)", "note": "In r²SCAN it lies 42% above the host's phonon bands. The light atom with the largest share is Be (82%), which is nearest to P at 2.23 Å and P at 2.23 Å.", "r²SCAN": 485.0, "HSE06": 493.0, "PBEsol": 486.0, "RPBE": 503.0}, {"member": "Be_In–Sn_In(0)", "note": "In r²SCAN it lies 35% above the host's phonon bands. The light atom with the largest share is Be (82%), which is nearest to P at 2.26 Å and P at 2.26 Å.", "r²SCAN": 461.0, "HSE06": 456.0, "PBEsol": 458.0, "RPBE": 472.0}], "agreement": {"margin": 10.0, "all methods": {"on_each_member's_sign": {"agree": 11, "disagree": 0}, "on_each_pair's_order": {"agree": 39, "disagree": 0, "too_close_to_tell": 16}}, "HSE06 against r²SCAN": {"on_each_member's_sign": {"agree": 11, "disagree": 0}, "on_each_pair's_order": {"agree": 40, "disagree": 0, "too_close_to_tell": 15}, "mean_difference": 5.0, "mean_absolute_difference_as_percent_of_the_mean_size": 1.2, "mean_absolute_difference_in_changes_between_members_as_percent_of_their_mean_size": 14.7}, "PBEsol against r²SCAN": {"on_each_member's_sign": {"agree": 10, "disagree": 0}, "on_each_pair's_order": {"agree": 33, "disagree": 0, "too_close_to_tell": 12}, "mean_difference": -1.9, "mean_absolute_difference_as_percent_of_the_mean_size": 0.8, "mean_absolute_difference_in_changes_between_members_as_percent_of_their_mean_size": 12.1}, "RPBE against r²SCAN": {"on_each_member's_sign": {"agree": 9, "disagree": 0}, "on_each_pair's_order": {"agree": 27, "disagree": 0, "too_close_to_tell": 9}, "mean_difference": 16.1, "mean_absolute_difference_as_percent_of_the_mean_size": 3.2, "mean_absolute_difference_in_changes_between_members_as_percent_of_their_mean_size": 21.2}}}]}